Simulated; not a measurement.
{"material": "P6₃/mmc SrCuAs(10-10) on P4₂/mnm GeO₂(100)", "family": "junctions of semiconductors and insulators", "design": {"substrate": "GeO2", "film": "SrCuAs", "fit": 1}, "method": "One abrupt interface between two stoichiometric slabs in vacuum, at 0 K, with the film strained to the substrate. Indices are on the axes of each space group's standard setting. Each crystal was relaxed beforehand in r²SCAN+rVV10 in VASP. The learned potential PET-MAD ranked its faces and endings, and with D3 chose the arrangement, and but for magnetic metals and some other magnets set the film's thinning and inner displacements and each slab's far face, which DFT holds as they are. r²SCAN+rVV10 in our DFT code (PAW, 480 eV, dipole correction) relaxed up to 6 Å on each side of the interface, and the same atoms of each slab alone, for up to three pairs of endings. The values are those of the pair with the highest work of separation less the cost of its two cuts, which is the potential's less what the bare slabs gain in DFT. Band edges are those of the unstrained bulk crystals in HSE06, plus any spin–orbit shift from r²SCAN in VASP, lined up by the atoms' potentials in each slab's middle, and followed to the interface along any field there.", "check_against_measurements": {"summary": "The valence offsets were compared with published measurements on 103 pairs, whatever face was measured, and the conduction offsets on 40, many of them derived from measured gaps. They were 0.91 and 0.93 eV off (root mean square). Half of the valence offsets were within 0.38 eV, but 19 missed by over 1 eV, and the worst by 3.9 eV. Sorted afterwards, those with a face that is said to be made neutral by a partly filled plane, or with a warning of a field, did no better than predicting no change, and those with a gap of over 6 eV were about 1.2 eV off. The work and the dipole are unchecked. About a fifth of the library was added after this comparison: most of its magnets, ordered alloys and semimetals, every crystal of over 24 atoms, and those with Pr, Nd or a noble gas.", "properties": {"valence offset": {"bar": "missed, with a mean error in a change of 0.92 eV, against a bar of 0.35 and 1.76 for predicting no change", "least_change_taken_as_resolved": "0.95 eV"}, "conduction offset": {"bar": "missed, with a mean error in a change of 0.70 eV, against a bar of 0.35 and 1.42 for predicting no change", "least_change_taken_as_resolved": "0.95 eV"}}}, "warnings": ["Nothing tests how far the two crystals would react in time, or whether this interface could be grown. Other faces, endings or oxygen contents can give very different values."], "caution": "Some of these results are doubtful; see the notes after them.", "substrate": {"formula": "GeO2", "space_group": "P4_2/mnm", "lattice_lengths_A": [4.4, 4.4, 2.875], "face": "(100)", "cells_in_the_ending": 1, "outer_planes_before_relaxing": "O, Ge at 0.9 Å, O at 1.7 Å, O at 2.2 Å", "on_the_relaxed_bare_face": "each element's outermost atom lies at a depth of 0.0 Å for O and 1.0 Å for Ge", "hse06_gap_eV": 3.75, "r2scan_rvv10_gap_without_spin_orbit_coupling_eV": 2.51, "spin_orbit_coupling_included": true, "bare_ionisation_energy_eV": 9.57, "bare_electron_affinity_eV": 5.82}, "film": {"formula": "SrCuAs", "space_group": "P6_3/mmc", "lattice_lengths_A": [4.242, 4.242, 8.512], "face": "(10-10)", "cells_in_the_ending": 1, "outer_planes_before_relaxing": "Cu, As at 1.2 Å, Sr₂ at 2.4 Å", "on_the_relaxed_bare_face": "each element's outermost atom lies at a depth of 0.0 Å for Cu, 0.8 Å for As and 2.0 Å for Sr", "note": "The lattice lengths are the unstrained crystal's, and the bare levels the strained film's.", "hse06_gap_eV": 0.52, "r2scan_rvv10_gap_without_spin_orbit_coupling_eV": 0.11, "spin_orbit_coupling_included": true, "bare_ionisation_energy_eV": 3.59, "bare_electron_affinity_eV": 3.07}, "fit": "1 cell of SrCuAs(10-10) on 3 of GeO₂(100), with [1-210] along [010], in 37.9 Å² and 108 atoms; the film is strained by +3.7% and +1.3% in the plane and −1.0% along its normal", "values": {"valence_offset_eV": 4.35, "conduction_offset_eV": 1.13, "work_of_separation_J_per_m2": 0.59, "shortest_distance_across_A": 1.97, "interface_dipole_eV": -1.63, "alignment": "a broken gap (type III), with the lower conduction edge in GeO₂ and the higher valence edge in SrCuAs"}, "standard_errors": {"valence_offset_eV": 0.2, "conduction_offset_eV": 0.2, "interface_dipole_eV": 0.2}, "definitions": {"valence_offset_eV": "The film's valence edge less the substrate's.", "conduction_offset_eV": "The film's conduction edge less the substrate's.", "work_of_separation_J_per_m2": "The energy to part the interface into two relaxed slabs, with the film still strained.", "shortest_distance_across_A": "The shortest distance between an atom of the substrate and one of the film.", "interface_dipole_eV": "How far joining raises the film's levels against the substrate's, from where a common vacuum level puts them.", "standard_errors": "Rough allowances for tied endings, a field in a slab, charge in r²SCAN's bands or a semimetal's gap on the k-mesh. They aren't statistical, and leave out the method's own error."}, "search": ["the learned potential PET-MAD, with D3's dispersion, relaxed 32 placings, and has a work of separation of 0.82 J/m² for this one", "GeO₂ ends, before relaxing and in one cell of its face, in O, Ge at 0.9 Å, O at 1.7 Å, O at 2.2 Å", "SrCuAs ends, before relaxing and in one cell of its face, in Cu, As at 1.2 Å, Sr₂ at 2.4 Å"], "other_endings": [], "bonding": "shortest distance across 1.97 Å (Cu–O, the film's atom first); contacts within 1.17 times their covalent radii and 0.7 Å of both atoms' shortest: Cu–O 2.6 per nm² at 1.97 Å", "structure": {"cell_A": [[0.0, 4.4, 0.0], [-8.626, 0.0, 0.0], [0.0, 0.0, 56.0]], "symbols": "O Ge O O Ge O O Ge O O Ge O O Ge O O Ge O O Ge O O Ge O O Ge O O Ge O O Ge O O Ge O O Ge O O Ge O O Ge O O Ge O O Ge O O Ge O O Ge O O Ge O O Ge O O Ge O O Ge O O Ge O Cu As Sr Sr Cu As Cu As Sr Sr Cu As Cu As Sr Sr Cu As Cu As Sr Sr Cu As Cu As Sr Sr Cu As Cu As Sr Sr As Cu", "substrate_atoms": 72, "positions_from_the_learned_potential_A": [[-5.75, 1.6, 7.31], [-4.31, 2.12, 8.28], [-5.75, 3.2, 9.05], [-4.31, 0.92, 9.67], [-5.75, 0.0, 10.48], [-4.31, 3.54, 11.33], [-5.75, 1.34, 11.83], [-4.31, 2.2, 12.69], [-5.75, 3.06, 13.54], [-4.31, 0.86, 14.03], [-5.75, 0.0, 14.88], [-4.31, 3.54, 15.74], [-5.75, 1.34, 16.23], [-4.31, 2.2, 17.08], [-5.75, 3.06, 17.94], [-4.31, 0.86, 18.43], [-5.75, 0.0, 19.28], [-4.31, 3.56, 20.17], [-5.75, 1.35, 20.68], [-4.32, 2.22, 21.47], [-5.75, 3.12, 22.36], [-4.32, 1.01, 22.94], [-5.75, 4.34, 23.7], [-4.3, 3.85, 24.73], [-2.88, 1.6, 7.31], [-1.44, 2.12, 8.28], [-2.88, 3.2, 9.05], [-1.44, 0.92, 9.67], [-2.88, 0.0, 10.48], [-1.44, 3.54, 11.33], [-2.88, 1.34, 11.83], [-1.44, 2.2, 12.69], [-2.88, 3.06, 13.54], [-1.44, 0.86, 14.03], [-2.88, 0.0, 14.88], [-1.44, 3.54, 15.74], [-2.88, 1.34, 16.23], [-1.44, 2.2, 17.08], [-2.88, 3.06, 17.94], [-1.44, 0.86, 18.43], [-2.88, 0.0, 19.28], [-1.44, 3.55, 20.17], [-2.88, 1.34, 20.69], [-1.44, 2.22, 21.48], [-2.88, 3.12, 22.34], [-1.44, 1.02, 22.97], [-2.9, 4.36, 23.65], [-1.43, 3.74, 24.6], [-0.0, 1.6, 7.31], [-7.19, 2.12, 8.28], [-8.63, 3.2, 9.05], [-7.19, 0.92, 9.67], [-8.63, 0.0, 10.48], [-7.19, 3.54, 11.33], [-0.0, 1.34, 11.83], [-7.19, 2.2, 12.69], [0.0, 3.06, 13.54], [-7.19, 0.86, 14.03], [0.0, 0.0, 14.88], [-7.19, 3.54, 15.74], [0.0, 1.34, 16.23], [-7.19, 2.2, 17.08], [0.0, 3.06, 17.94], [-7.19, 0.86, 18.43], [0.0, 0.0, 19.28], [-7.19, 3.56, 20.17], [-0.0, 1.34, 20.69], [-7.18, 2.22, 21.47], [-8.62, 3.12, 22.33], [-7.18, 1.02, 22.94], [-8.6, 4.36, 23.65], [-7.2, 3.85, 24.73], [-5.73, 1.33, 48.69], [-5.73, 3.53, 47.92], [-3.55, 1.33, 46.64], [-7.91, 1.32, 46.64], [-5.73, 3.52, 45.49], [-1.42, 3.52, 45.55], [-1.41, 1.33, 44.3], [-5.73, 1.33, 44.3], [-3.57, 3.53, 43.08], [-7.89, 3.52, 43.09], [-5.73, 1.32, 41.87], [-1.42, 1.33, 41.87], [-1.41, 3.52, 40.67], [-5.73, 3.53, 40.67], [-3.57, 1.33, 39.45], [-7.89, 1.32, 39.45], [-5.73, 3.52, 38.23], [-1.42, 3.53, 38.23], [-1.41, 1.32, 37.03], [-5.73, 1.33, 37.03], [-3.57, 3.53, 35.81], [-7.89, 3.52, 35.81], [-5.73, 1.32, 34.59], [-1.42, 1.33, 34.59], [-1.41, 3.52, 33.39], [-5.73, 3.53, 33.39], [-3.59, 1.33, 32.16], [-7.87, 1.33, 32.16], [-5.73, 3.53, 30.93], [-1.42, 3.53, 31.0], [-1.42, 1.32, 29.85], [-5.74, 1.33, 29.72], [-3.59, 3.53, 28.52], [-7.88, 3.53, 28.5], [-1.42, 1.31, 27.49], [-1.43, 3.45, 26.54]], "relaxed_positions_A": [[-5.75, 1.6, 7.31], [-4.31, 2.12, 8.28], [-5.75, 3.2, 9.05], [-4.31, 0.92, 9.67], [-5.75, 0.0, 10.48], [-4.31, 3.54, 11.33], [-5.75, 1.34, 11.83], [-4.31, 2.2, 12.69], [-5.75, 3.06, 13.54], [-4.31, 0.86, 14.03], [-5.75, 0.0, 14.88], [-4.31, 3.54, 15.74], [-5.75, 1.34, 16.23], [-4.31, 2.2, 17.08], [-5.75, 3.06, 17.94], [-4.31, 0.86, 18.43], [-5.75, 0.0, 19.28], [-4.32, 3.54, 20.14], [-5.75, 1.34, 20.65], [-4.32, 2.21, 21.49], [-5.75, 3.12, 22.34], [-4.32, 1.0, 22.93], [-5.75, 4.33, 23.72], [-4.31, 3.82, 24.72], [-2.88, 1.6, 7.31], [-1.44, 2.12, 8.28], [-2.88, 3.2, 9.05], [-1.44, 0.92, 9.67], [-2.88, 0.0, 10.48], [-1.44, 3.54, 11.33], [-2.88, 1.34, 11.83], [-1.44, 2.2, 12.69], [-2.88, 3.06, 13.54], [-1.44, 0.86, 14.03], [-2.88, 0.0, 14.88], [-1.44, 3.54, 15.74], [-2.88, 1.34, 16.23], [-1.44, 2.2, 17.08], [-2.88, 3.06, 17.94], [-1.44, 0.86, 18.43], [-2.88, 0.0, 19.28], [-1.44, 3.54, 20.14], [-2.87, 1.33, 20.66], [-1.44, 2.21, 21.49], [-2.89, 3.12, 22.31], [-1.44, 1.01, 22.94], [-2.9, 4.35, 23.67], [-1.44, 3.71, 24.59], [-0.0, 1.6, 7.31], [-7.19, 2.12, 8.28], [-8.63, 3.2, 9.05], [-7.19, 0.92, 9.67], [-8.63, 0.0, 10.48], [-7.19, 3.54, 11.33], [-0.0, 1.34, 11.83], [-7.19, 2.2, 12.69], [0.0, 3.06, 13.54], [-7.19, 0.86, 14.03], [0.0, 0.0, 14.88], [-7.19, 3.54, 15.74], [0.0, 1.34, 16.23], [-7.19, 2.2, 17.08], [0.0, 3.06, 17.94], [-7.19, 0.86, 18.43], [0.0, 0.0, 19.28], [-7.19, 3.54, 20.14], [-0.0, 1.34, 20.66], [-7.19, 2.21, 21.49], [-8.61, 3.12, 22.31], [-7.18, 1.0, 22.93], [-8.6, 4.35, 23.67], [-7.19, 3.82, 24.72], [-5.74, 1.3, 48.64], [-5.73, 3.5, 47.87], [-3.56, 1.29, 46.59], [-7.91, 1.28, 46.59], [-5.73, 3.49, 45.44], [-1.42, 3.49, 45.5], [-1.42, 1.29, 44.25], [-5.74, 1.29, 44.25], [-3.58, 3.49, 43.03], [-7.89, 3.48, 43.04], [-5.73, 1.29, 41.82], [-1.43, 1.29, 41.82], [-1.42, 3.49, 40.62], [-5.74, 3.49, 40.62], [-3.58, 1.29, 39.4], [-7.89, 1.28, 39.4], [-5.73, 3.49, 38.18], [-1.43, 3.49, 38.18], [-1.42, 1.29, 36.98], [-5.74, 1.29, 36.98], [-3.58, 3.49, 35.76], [-7.89, 3.48, 35.76], [-5.73, 1.29, 34.54], [-1.43, 1.29, 34.54], [-1.42, 3.49, 33.34], [-5.74, 3.49, 33.34], [-3.61, 1.29, 32.11], [-7.86, 1.29, 32.11], [-5.74, 3.49, 30.9], [-1.42, 3.48, 30.93], [-1.42, 1.28, 29.82], [-5.74, 1.29, 29.68], [-3.62, 3.48, 28.47], [-7.85, 3.48, 28.47], [-1.42, 1.23, 27.44], [-1.42, 3.37, 26.53]], "largest_force_eV_per_A": 0.044}, "notes_on_the_results": {"warnings": ["The slab of GeO₂ carries a field, by which its levels are put 0.26 eV lower at the interface than in its middle. The values are less sure for that.", "In the slab of SrCuAs, the elements' potentials have shifted from the bulk's by amounts that differ by 0.25 eV, and their mean places its edges.", "In r²SCAN's narrower gaps the two crystals' bands overlap, so charge that passes between them may make the offsets too small."]}, "run_times": ["structure search with the learned potential PET-MAD and D3 (108 atoms): 212 s on 16 vCPUs (AMD EPYC).", "r²SCAN+rVV10 potentials and edges of a bulk crystal in our DFT code, 2 runs (6 atoms): 4 to 8 s each on 16 vCPUs (AMD EPYC).", "HSE06 band edges of a bulk crystal in our DFT code, 2 runs (6 atoms): 5 to 10 s each on 16 vCPUs (AMD EPYC).", "r²SCAN+rVV10 relaxation of a slab in our DFT code, 3 runs (36 to 108 atoms): 50 to 378 s each on 16 vCPUs (AMD EPYC, Intel Xeon).", "r²SCAN+rVV10 single point of a slab in our DFT code, 3 runs (36 to 108 atoms): 61 to 240 s each on 16 vCPUs (Intel Xeon)."]}